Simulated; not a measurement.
{"formula": "Ca8PdAu2", "space_group": "C2/m", "property": "orbital make-up of the electronic states", "method": {"name": "r²SCAN, with Löwdin's projections of the states", "program": "our DFT code", "known_error": "In our tests on 61 crystals, our DFT code and VASP agreed within 0.05 eV on a centre and 1 point on a share nine times in ten, but another choice of orbitals often changes a share by 10 to 60% of itself, and typically moves a centre by 0.1 eV, or by 0.3 for an early metal's d and 0.7 for a metal's p."}, "notes": ["Our DFT code projects the states on free atoms' orbitals, made orthogonal by Löwdin's method, and our own script averages over energy, so counts and shares are approximate.", "A shell's centre is the mean energy of the middle 80% of its filled states, over all its element's atoms, and its marks are the means around their 10% and 90% points. Its count includes its share of the bonds, so a formally empty shell has one too.", "Energies are from the Fermi level, and states are counted down to −12 eV. A shell may have gaps between its marks, so its centre is a mean and needn't be a level. Weight in a distant band can pull a mark far out, and the centre too.", "Densities of states are of both spins, and are converged to about 5%, except beside narrow peaks and in dips. Those at the Fermi level are averaged over about 0.1 eV, so beside a steep edge they take in its tail.", "The empty d shell of Ca is projected on for the shares, and not for the counts.", "The d shell of Ca is wide enough to take in part of the neighbours' states, so its weight at the Fermi level can be too high.", "These states are calculated without spin–orbit coupling, which would split Au 5d."], "caution": "Some of these results are doubtful; see the notes after them.", "structure": {"cell": {"a": 12.718, "b": 9.083, "c": 6.877, "beta": 107.69}, "sites": [["Ca", "4i", 0.1328, 0, 0.741], ["Ca", "4i", 0.4229, 0, 0.2229], ["Ca", "8j", 0.1492, 0.2045, 0.2495], ["Pd", "2a", 0, 0, 0], ["Au", "4i", 0.3192, 0, 0.5607]], "relaxed_in": "r²SCAN", "starting_structure": "a guess, made by putting other elements into a known structure and scaling its cell"}, "values": {"filled_shells": {"Pd 4d": {"electrons_per_atom": 9.7, "centre_eV": -3.37, "lower_mark_eV": -3.5, "upper_mark_eV": -3.3}, "Au 5d": {"electrons_per_atom": 9.9, "centre_eV": -4.95, "lower_mark_eV": -5.1, "upper_mark_eV": -4.8}}, "states_at_the_fermi_level_per_eV_per_atom": 0.63, "mean_states_per_eV_per_atom_in_ranges_from_the_fermi_level": {"−1.5 to 0 eV": 0.5, "−0.3 to 0 eV": 0.58, "0 to 0.3 eV": 0.72, "0 to 1.5 eV": 1.0}, "shares_at_the_fermi_level_percent": {"Ca 3d": 53, "Au 5d": 1, "Pd 4d": 1, "the rest": 45}, "states_at_the_fermi_level_per_eV_per_atom_of_its_element": {"Ca 3d": 0.46, "Pd 4d": 0.044, "Au 5d": 0.026}}, "ground_state": {"method": "r²SCAN", "program": "our DFT code", "energy_above_hull_meV_per_atom": 53, "magnetic_order": "none"}, "notes_on_the_results": {"notes": ["Within 1.5 eV of the Fermi level the density of states, per eV and atom and averaged over about 0.1 eV, is highest (1.25) at +1.45 eV. Within 1.5 eV of the Fermi level it is lowest (0.38) at −1.15 eV.", "The rest of the states lies in shells that aren't named, such as most elements' outer s, or in no orbital, as between the atoms. At the Fermi level it is so large that the named shells are a poor description. Most metals' empty p shells aren't projected on, so their neighbours' counts and shares take in part of that weight."]}, "run_times": {"this_property": ["Our DFT code, r²SCAN single point with density of states, 2 runs (11 atoms, 150 k-points, 810-point k-mesh for the density of states): 44 to 51 s each on 16 vCPUs (AMD EPYC).", "Of these, the runs added for the analysis of the shells (methods run: r²SCAN) used 12 vCPU-minutes.", "Of these, the runs added for the analysis of the Fermi level (methods run: r²SCAN) used 14 vCPU-minutes.", "A calculation may also rest on runs that weren't added for it."]}}